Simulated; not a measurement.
{"material": "P6₃/mcm Mn₅Ge₃(10-10) on P4₂/mnm PbO₂(100)", "family": "metals on semiconductors and insulators", "design": {"substrate": "PbO2", "film": "Mn5Ge3", "fit": 1}, "method": "Our DFT code. r²SCAN+rVV10 with PAW at 480 eV and a dipole correction, on two stoichiometric slabs that meet at one interface, in vacuum. A metal's slab is about 12 Å thick, and another's about 18 to 22 Å, or less in the densest crystals. The learned potential PET-MAD, with D3, thins the strained film, relaxes each slab's far face, and searches the placings of a few stored endings. It moves a magnetic metal, and some other magnets, only as a whole, and those thin as a usual metal does. For up to three pairs of endings, DFT then relaxes up to 6 Å on each side of the interface, with the rest of the film rigid, and the same atoms of each slab alone. The values are those of the pair with the highest work of separation less the cost of its two cuts, which is the potential's less what the bare slabs gain in DFT. Band edges are the unstrained bulk crystals' in HSE06, plus spin–orbit shifts from r²SCAN in VASP where an element is as heavy as Cu (in a magnet, only with Se, Br, Te or I). They are lined up by the atoms' potentials in each slab's middle, and followed to the interface along any field there. Where a metal's carriers enter r²SCAN's own bands, they are read just behind the relaxed atoms. The crystals were relaxed once beforehand in VASP's r²SCAN+rVV10, and PET-MAD ranked their faces.", "check_against_measurements": {"summary": "The barriers were compared with published measurements on 249 pairs, whatever face was measured and with a pair's two barriers related by its measured gap, and were 0.45 eV off for electrons and 0.53 for holes (root mean square), with the largest misses on wide gaps. Their differences between two substrates under one metal beat predicting none, though for electrons only narrowly without the gaps of over 5 eV, but those between two metals on one substrate didn't: they were 0.44 eV off against 0.38, though 70% of those measured at 0.2 eV or more had the right sign. The works were compared with those of 62 pairs, mostly from liquid drops on ceramics or glass and then raised by 28% (the median by which the solid metals' calculated surface energies exceed their liquids' measured surface tensions), and were 0.76 J/m² too high on average, most of all on nitrides, SiC and diamond, and their differences were worse than predicting none (1.04 against 0.54 J/m²). The dipole is unchecked. Where two metals' barriers were calculated to differ by 0.65 eV or more, the measured difference was typically a third of that, so a ranking of metals is the calculation's, and may not hold in real contacts. The 25 electron barriers that were calculated at 0.6 eV or less, with 1.5 eV or more for holes, were 0.5 eV too low on average. About a fifth of the library was added after this comparison: most of its magnets, ordered alloys and semimetals, every crystal of over 24 atoms, and those with Pr, Nd or a noble gas. Eleven electron barriers with those metals, seven of them Cr's, were then 0.77 eV off, or 0.43 without Cr on BN, which was 2.2 eV too low. Three more were stopped unfinished.", "properties": {"electron barrier": {"bar": "missed, with an error in a change of substrate of 0.63 eV, against a bar of 0.40 and 1.31 for predicting no change", "least_change_taken_as_resolved": "0.65 eV"}, "hole barrier": {"bar": "missed, with an error in a change of substrate of 0.80 eV, against a bar of 0.40 and 1.71 for predicting no change", "least_change_taken_as_resolved": "0.8 eV"}}, "failed": {"a barrier's change between two metals on one substrate": "an error of 0.44 eV, against a bar of 0.40 and 0.38 for predicting no change", "work of separation": "an error in a change of 1.04 J/m², against a bar of 0.45 and 0.54 for predicting no change"}}, "known_limit": "Against measurements of liquid metals on crystals with a gap, this method's works of separation did worse than predicting no change. They are those of ideal, clean faces, and can be many times the measured ones, above all on diamond, SiC and nitrides.", "no_result": "PbO₂ has no gap in HSE06 with spin–orbit coupling.", "run_times": ["structure search with the learned potential PET-MAD and D3 (86 atoms): 199 s on 16 vCPUs (Intel Xeon).", "r²SCAN+rVV10 potentials and edges of a bulk crystal in our DFT code (6 atoms): 19 s on 16 vCPUs (Intel Xeon).", "HSE06 band edges of a bulk crystal in our DFT code (6 atoms): 9 s on 16 vCPUs (AMD EPYC)."]}